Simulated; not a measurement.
{"material": "Ibam SiSe₂(010) on R-3m CuFeO₂(01-12)", "family": "junctions of semiconductors and insulators", "design": {"substrate": "CuFeO2", "film": "SiSe2", "fit": 1}, "method": "One abrupt interface between two stoichiometric slabs in vacuum, at 0 K, with the film strained to the substrate. Indices are on the axes of each space group's standard setting. Each crystal was relaxed beforehand in r²SCAN+rVV10 in VASP. The learned potential PET-MAD ranked its faces and endings, and with D3 chose the arrangement, and but for magnetic metals and some other magnets set the film's thinning and inner displacements and each slab's far face, which DFT holds as they are. r²SCAN+rVV10 in our DFT code (PAW, 480 eV, dipole correction) relaxed up to 6 Å on each side of the interface, and the same atoms of each slab alone, for up to three pairs of endings. The values are those of the pair with the highest work of separation less the cost of its two cuts, which is the potential's less what the bare slabs gain in DFT. Band edges are those of the unstrained bulk crystals in HSE06, plus any spin–orbit shift from r²SCAN in VASP, lined up by the atoms' potentials in each slab's middle, and followed to the interface along any field there.", "check_against_measurements": {"summary": "The valence offsets were compared with published measurements on 103 pairs, whatever face was measured, and the conduction offsets on 40, many of them derived from measured gaps. They were 0.91 and 0.93 eV off (root mean square). Half of the valence offsets were within 0.38 eV, but 19 missed by over 1 eV, and the worst by 3.9 eV. Sorted afterwards, those with a face that is said to be made neutral by a partly filled plane, or with a warning of a field, did no better than predicting no change, and those with a gap of over 6 eV were about 1.2 eV off. The work and the dipole are unchecked. About a fifth of the library was added after this comparison: most of its magnets, ordered alloys and semimetals, every crystal of over 24 atoms, and those with Pr, Nd or a noble gas.", "properties": {"valence offset": {"bar": "missed, with a mean error in a change of 0.92 eV, against a bar of 0.35 and 1.76 for predicting no change", "least_change_taken_as_resolved": "0.95 eV"}, "conduction offset": {"bar": "missed, with a mean error in a change of 0.70 eV, against a bar of 0.35 and 1.42 for predicting no change", "least_change_taken_as_resolved": "0.95 eV"}}}, "known_limit": "Our DFT code often warns that a k-mesh, which is shifted off Γ, lacks the crystal's symmetry. For 107 bulk crystals with that warning, the HSE06 gaps were within 0.1 eV of VASP's. Its effect on the slabs is untested.", "warnings": ["HSE06 can miss a magnet's gap by over 1 eV. It makes those of iron(III)'s and chromium(III)'s oxides too wide, and those of manganese(II)'s compounds too narrow.", "Nothing tests how far the two crystals would react in time, or whether this interface could be grown. Other faces, endings or oxygen contents can give very different values."], "substrate": {"formula": "CuFeO2", "space_group": "R-3m", "lattice_lengths_A": [3.002, 3.002, 17.233], "face": "(01-12)", "cells_in_the_ending": 1, "outer_planes_before_relaxing": "O₂, Cu₂Fe₂ at 0.5 Å, O₂ at 1.1 Å, O₂ at 2.5 Å", "on_the_relaxed_bare_face": "each element's outermost atom lies at a depth of 0.0 Å for O, 0.5 Å for Fe and 0.6 Å for Cu", "hse06_gap_eV": 1.72, "r2scan_rvv10_gap_without_spin_orbit_coupling_eV": 0.54, "spin_orbit_coupling_included": false, "bare_ionisation_energy_eV": 5.77, "bare_electron_affinity_eV": 4.06}, "film": {"formula": "SiSe2", "space_group": "Ibam", "lattice_lengths_A": [6.008, 9.642, 5.851], "face": "(010)", "cells_in_the_ending": 1, "outer_planes_before_relaxing": "Se₂, Si₂ at 1.2 Å, Se₂ at 2.4 Å", "on_the_relaxed_bare_face": "each element's outermost atom lies at a depth of 0.0 Å for Se and 1.2 Å for Si", "note": "The lattice lengths are the unstrained crystal's, and the bare levels the strained film's.", "hse06_gap_eV": 2.66, "r2scan_rvv10_gap_without_spin_orbit_coupling_eV": 2.04, "spin_orbit_coupling_included": true, "bare_ionisation_energy_eV": 6.25, "bare_electron_affinity_eV": 3.59}, "fit": "2 cells of SiSe₂(010) on 2 of CuFeO₂(01-12), with [100] along [2-1-10], in 72.0 Å² and 192 atoms; the film is strained by +2.5% and −0.1% in the plane and −0.2% along its normal", "values": {"valence_offset_eV": -0.97, "conduction_offset_eV": -0.03, "work_of_separation_J_per_m2": 0.33, "shortest_distance_across_A": 2.91, "interface_dipole_eV": -0.49, "alignment": "between types I and II, as the two conduction edges are nearly level"}, "standard_errors": {}, "definitions": {"valence_offset_eV": "The film's valence edge less the substrate's.", "conduction_offset_eV": "The film's conduction edge less the substrate's.", "work_of_separation_J_per_m2": "The energy to part the interface into two relaxed slabs, with the film still strained.", "shortest_distance_across_A": "The shortest distance between an atom of the substrate and one of the film.", "interface_dipole_eV": "How far joining raises the film's levels against the substrate's, from where a common vacuum level puts them."}, "search": ["the learned potential PET-MAD, with D3's dispersion, relaxed 32 placings, and has a work of separation of 0.32 J/m² for this one", "CuFeO₂ ends, before relaxing and in one cell of its face, in O₂, Cu₂Fe₂ at 0.5 Å, O₂ at 1.1 Å, O₂ at 2.5 Å", "SiSe₂ ends, before relaxing and in one cell of its face, in Se₂, Si₂ at 1.2 Å, Se₂ at 2.4 Å", "the potential has no spin, and was given Ga in place of Fe"], "other_endings": [], "bonding": "shortest distance across 2.91 Å (Se–Fe, the film's atom first); contacts within 1.17 times their covalent radii and 0.7 Å of both atoms' shortest: Se–Fe 2.8 per nm² at 2.91 Å", "magnetism": ["bulk CuFeO₂ is antiferromagnetic, with 4.1 µB on Fe, which came lowest from 4 collinear starts in VASP's r²SCAN before it was relaxed, though another nearly ties with it; longer and non-collinear orders weren't tried, and the real crystal's may differ", "in our DFT code's spheres, which differ from VASP's, its magnetic atoms nearest the interface have 3.7 to 3.8 µB on Fe, against 3.7 µB on Fe at the bare face; inside the slab they have 3.9 µB on Fe", "CuFeO₂'s cells are counted as magnetic ones, and its slab's moments needn't cancel", "CuFeO₂'s edges leave out spin–orbit coupling", "with spins started as in the bulk, the joined cell has 0.0 µB, and its parts 0.0"], "moments_of_the_structures_atoms_bohr_magnetons": [-0.3, 0.3, -0.01, 3.73, 0.01, -3.73, -0.28, 0.28, -0.33, 0.33, 0.01, 3.88, -0.01, -3.88, -0.3, 0.3, -0.3, 0.3, -0.0, 3.86, 0.0, -3.86, -0.29, 0.29, -0.29, 0.29, -0.0, 3.9, 0.0, -3.9, -0.3, 0.3, -0.3, 0.3, -0.0, 3.9, 0.0, -3.9, -0.3, 0.3, -0.3, 0.3, -0.0, 3.9, 0.0, -3.9, -0.3, 0.3, -0.29, 0.29, -0.0, 3.9, 0.0, -3.9, -0.3, 0.3, -0.29, 0.29, -0.01, 3.88, 0.01, -3.88, -0.33, 0.33, -0.27, 0.27, 0.02, 3.75, -0.02, -3.75, -0.28, 0.28, -0.3, 0.3, -0.01, 3.73, 0.01, -3.73, -0.28, 0.28, -0.33, 0.33, 0.01, 3.88, -0.01, -3.88, -0.3, 0.3, -0.3, 0.3, -0.0, 3.86, 0.0, -3.86, -0.29, 0.29, -0.29, 0.29, -0.0, 3.9, 0.0, -3.9, -0.3, 0.3, -0.3, 0.3, -0.0, 3.9, 0.0, -3.9, -0.3, 0.3, -0.3, 0.3, -0.0, 3.9, 0.0, -3.9, -0.3, 0.3, -0.29, 0.29, -0.0, 3.9, 0.0, -3.9, -0.3, 0.3, -0.29, 0.29, -0.01, 3.88, 0.01, -3.88, -0.32, 0.32, -0.28, 0.28, 0.02, 3.72, -0.02, -3.72, -0.3, 0.3, -0.0, -0.0, -0.0, -0.0, -0.0, 0.0, -0.0, 0.0, -0.0, -0.0, -0.0, 0.0, -0.0, -0.0, -0.0, 0.0, -0.0, -0.0, 0.0, -0.0, -0.0, 0.0, -0.0, -0.02, -0.0, -0.0, -0.0, -0.0, 0.0, -0.0, -0.0, -0.0, 0.0, -0.0, 0.0, 0.0, 0.0, 0.0, 0.0, -0.0, 0.0, 0.0, -0.0, 0.0, 0.0, -0.0, 0.0, 0.02], "structure": {"cell_A": [[6.003, 0.0, 0.0], [0.0, 12.0, 0.0], [0.0, 0.0, 53.76]], "symbols": "O O Cu Fe Cu Fe O O O O Cu Fe Cu Fe O O O O Cu Fe Cu Fe O O O O Cu Fe Cu Fe O O O O Cu Fe Cu Fe O O O O Cu Fe Cu Fe O O O O Cu Fe Cu Fe O O O O Cu Fe Cu Fe O O O O Cu Fe Cu Fe O O O O Cu Fe Cu Fe O O O O Cu Fe Cu Fe O O O O Cu Fe Cu Fe O O O O Cu Fe Cu Fe O O O O Cu Fe Cu Fe O O O O Cu Fe Cu Fe O O O O Cu Fe Cu Fe O O O O Cu Fe Cu Fe O O O O Cu Fe Cu Fe O O Se Se Si Si Se Se Se Se Si Si Se Se Se Se Si Si Se Se Se Se Si Si Se Se Se Se Si Si Se Se Se Se Si Si Se Se Se Se Si Si Se Se Se Se Si Si Se Se", "substrate_atoms": 144, "positions_from_the_learned_potential_A": [[1.5, 4.73, 6.94], [1.5, 10.73, 6.94], [1.5, 8.95, 7.5], [3.0, 11.74, 7.51], [1.5, 2.95, 7.5], [3.0, 5.74, 7.51], [1.5, 7.11, 7.87], [1.5, 1.11, 7.87], [3.0, 5.5, 9.42], [3.0, 11.5, 9.42], [3.0, 9.72, 9.91], [1.5, 0.74, 9.84], [3.0, 3.72, 9.91], [1.5, 6.73, 9.84], [3.0, 7.93, 10.38], [3.0, 1.93, 10.38], [1.5, 6.24, 11.77], [1.5, 0.24, 11.77], [1.5, 10.49, 12.29], [3.0, 1.5, 12.29], [1.5, 4.49, 12.29], [3.0, 7.49, 12.29], [1.5, 8.75, 12.82], [1.5, 2.75, 12.82], [3.0, 6.99, 14.25], [3.0, 0.99, 14.25], [3.0, 11.25, 14.78], [1.5, 2.25, 14.78], [3.0, 5.25, 14.78], [1.5, 8.25, 14.78], [3.0, 9.5, 15.31], [3.0, 3.5, 15.31], [1.5, 7.74, 16.74], [1.5, 1.74, 16.74], [1.5, 12.0, 17.27], [3.0, 3.0, 17.27], [1.5, 6.0, 17.27], [3.0, 9.0, 17.27], [1.5, 10.25, 17.8], [1.5, 4.25, 17.8], [3.0, 8.49, 19.23], [3.0, 2.49, 19.23], [3.0, 0.75, 19.76], [1.5, 3.75, 19.76], [3.0, 6.75, 19.76], [1.5, 9.75, 19.76], [3.0, 11.0, 20.28], [3.0, 5.0, 20.28], [1.5, 9.24, 21.72], [1.5, 3.24, 21.72], [1.5, 1.5, 22.25], [3.0, 4.5, 22.25], [1.5, 7.5, 22.25], [3.0, 10.5, 22.25], [1.5, 11.7, 22.74], [1.5, 5.7, 22.74], [3.0, 10.04, 24.16], [3.0, 4.04, 24.16], [3.0, 2.26, 24.61], [1.49, 5.24, 24.68], [3.0, 8.26, 24.61], [1.49, 11.24, 24.68], [3.0, 0.47, 25.08], [3.0, 6.47, 25.08], [1.51, 10.87, 26.66], [1.51, 4.87, 26.66], [1.52, 3.04, 27.02], [6.0, 6.2, 27.07], [1.52, 9.04, 27.02], [6.0, 0.2, 27.07], [1.51, 1.27, 27.55], [1.51, 7.27, 27.55], [4.5, 4.73, 6.94], [4.5, 10.73, 6.94], [4.5, 8.95, 7.5], [6.0, 11.74, 7.51], [4.5, 2.95, 7.5], [6.0, 5.74, 7.51], [4.5, 7.11, 7.87], [4.5, 1.11, 7.87], [0.0, 5.5, 9.42], [0.0, 11.5, 9.42], [0.0, 9.72, 9.91], [4.5, 0.74, 9.84], [0.0, 3.72, 9.91], [4.5, 6.73, 9.84], [0.0, 7.93, 10.38], [0.0, 1.93, 10.38], [4.5, 6.24, 11.77], [4.5, 0.24, 11.77], [4.5, 10.49, 12.29], [6.0, 1.5, 12.29], [4.5, 4.49, 12.29], [6.0, 7.49, 12.29], [4.5, 8.75, 12.82], [4.5, 2.75, 12.82], [6.0, 6.99, 14.25], [6.0, 0.99, 14.25], [6.0, 11.25, 14.78], [4.5, 2.25, 14.78], [6.0, 5.25, 14.78], [4.5, 8.25, 14.78], [6.0, 9.5, 15.31], [6.0, 3.5, 15.31], [4.5, 7.74, 16.74], [4.5, 1.74, 16.74], [4.5, 12.0, 17.27], [6.0, 3.0, 17.27], [4.5, 6.0, 17.27], [6.0, 9.0, 17.27], [4.5, 10.25, 17.8], [4.5, 4.25, 17.8], [6.0, 8.49, 19.23], [6.0, 2.49, 19.23], [6.0, 0.75, 19.76], [4.5, 3.75, 19.76], [6.0, 6.75, 19.76], [4.5, 9.75, 19.76], [6.0, 11.0, 20.28], [6.0, 5.0, 20.28], [4.5, 9.24, 21.72], [4.5, 3.24, 21.72], [4.5, 1.5, 22.25], [6.0, 4.5, 22.25], [4.5, 7.5, 22.25], [6.0, 10.5, 22.25], [4.51, 11.7, 22.74], [4.51, 5.7, 22.74], [0.0, 10.03, 24.16], [0.0, 4.03, 24.16], [0.0, 2.25, 24.64], [4.51, 5.24, 24.69], [0.0, 8.25, 24.64], [4.51, 11.24, 24.69], [0.0, 0.46, 25.12], [0.0, 6.46, 25.12], [4.49, 10.86, 26.65], [4.49, 4.86, 26.65], [4.48, 3.04, 27.05], [2.99, 6.24, 26.99], [4.49, 9.04, 27.05], [2.99, 0.24, 26.99], [4.49, 1.24, 27.53], [4.49, 7.24, 27.53], [3.32, 11.86, 46.82], [0.84, 2.86, 46.82], [2.09, 4.36, 45.61], [2.08, 1.36, 45.61], [0.83, 11.86, 44.42], [3.34, 2.86, 44.42], [0.34, 2.89, 41.96], [3.83, 11.87, 41.96], [5.09, 1.38, 40.77], [5.09, 4.38, 40.75], [3.82, 2.87, 39.58], [0.35, 11.89, 39.57], [3.34, 11.89, 37.14], [0.83, 2.87, 37.14], [2.09, 4.38, 35.96], [2.09, 1.38, 35.94], [0.82, 11.87, 34.76], [3.35, 2.89, 34.76], [0.37, 2.82, 32.31], [3.82, 11.87, 32.38], [5.06, 1.35, 31.14], [5.04, 4.32, 31.22], [3.74, 2.87, 30.05], [0.31, 11.79, 29.97], [3.32, 5.86, 46.82], [0.84, 8.86, 46.82], [2.09, 10.36, 45.61], [2.08, 7.36, 45.61], [0.83, 5.86, 44.42], [3.34, 8.86, 44.42], [0.34, 8.89, 41.96], [3.83, 5.87, 41.96], [5.09, 7.38, 40.77], [5.09, 10.38, 40.75], [3.82, 8.87, 39.58], [0.35, 5.89, 39.57], [3.34, 5.89, 37.14], [0.83, 8.87, 37.14], [2.09, 10.38, 35.96], [2.09, 7.38, 35.94], [0.82, 5.87, 34.76], [3.35, 8.89, 34.76], [0.37, 8.82, 32.32], [3.82, 5.87, 32.38], [5.06, 7.35, 31.14], [5.04, 10.32, 31.22], [3.73, 8.87, 30.05], [0.31, 5.78, 29.97]], "relaxed_positions_A": [[1.5, 4.73, 6.94], [1.5, 10.73, 6.94], [1.5, 8.95, 7.5], [3.0, 11.74, 7.51], [1.5, 2.95, 7.5], [3.0, 5.74, 7.51], [1.5, 7.11, 7.87], [1.5, 1.11, 7.87], [3.0, 5.5, 9.42], [3.0, 11.5, 9.42], [3.0, 9.72, 9.91], [1.5, 0.74, 9.84], [3.0, 3.72, 9.91], [1.5, 6.73, 9.84], [3.0, 7.93, 10.38], [3.0, 1.93, 10.38], [1.5, 6.24, 11.77], [1.5, 0.24, 11.77], [1.5, 10.49, 12.29], [3.0, 1.5, 12.29], [1.5, 4.49, 12.29], [3.0, 7.49, 12.29], [1.5, 8.75, 12.82], [1.5, 2.75, 12.82], [3.0, 6.99, 14.25], [3.0, 0.99, 14.25], [3.0, 11.25, 14.78], [1.5, 2.25, 14.78], [3.0, 5.25, 14.78], [1.5, 8.25, 14.78], [3.0, 9.5, 15.31], [3.0, 3.5, 15.31], [1.5, 7.74, 16.74], [1.5, 1.74, 16.74], [1.5, 12.0, 17.27], [3.0, 3.0, 17.27], [1.5, 6.0, 17.27], [3.0, 9.0, 17.27], [1.5, 10.25, 17.8], [1.5, 4.25, 17.8], [3.0, 8.49, 19.23], [3.0, 2.49, 19.23], [3.0, 0.75, 19.76], [1.5, 3.75, 19.76], [3.0, 6.75, 19.76], [1.5, 9.75, 19.76], [3.0, 11.0, 20.28], [3.0, 5.0, 20.28], [1.5, 9.24, 21.72], [1.5, 3.24, 21.72], [1.5, 1.5, 22.25], [3.0, 4.5, 22.25], [1.5, 7.5, 22.25], [3.0, 10.5, 22.25], [1.5, 11.75, 22.76], [1.5, 5.75, 22.76], [3.0, 10.0, 24.2], [3.0, 4.0, 24.2], [3.0, 2.25, 24.65], [1.49, 5.21, 24.73], [3.0, 8.25, 24.65], [1.49, 11.21, 24.73], [3.0, 0.51, 25.13], [3.0, 6.51, 25.13], [1.51, 10.84, 26.75], [1.51, 4.84, 26.75], [1.51, 3.05, 27.07], [6.0, 6.21, 27.14], [1.51, 9.05, 27.07], [6.0, 0.21, 27.14], [1.51, 1.33, 27.62], [1.51, 7.33, 27.62], [4.5, 4.73, 6.94], [4.5, 10.73, 6.94], [4.5, 8.95, 7.5], [6.0, 11.74, 7.51], [4.5, 2.95, 7.5], [6.0, 5.74, 7.51], [4.5, 7.11, 7.87], [4.5, 1.11, 7.87], [0.0, 5.5, 9.42], [0.0, 11.5, 9.42], [0.0, 9.72, 9.91], [4.5, 0.74, 9.84], [0.0, 3.72, 9.91], [4.5, 6.73, 9.84], [0.0, 7.93, 10.38], [0.0, 1.93, 10.38], [4.5, 6.24, 11.77], [4.5, 0.24, 11.77], [4.5, 10.49, 12.29], [6.0, 1.5, 12.29], [4.5, 4.49, 12.29], [6.0, 7.49, 12.29], [4.5, 8.75, 12.82], [4.5, 2.75, 12.82], [6.0, 6.99, 14.25], [6.0, 0.99, 14.25], [6.0, 11.25, 14.78], [4.5, 2.25, 14.78], [6.0, 5.25, 14.78], [4.5, 8.25, 14.78], [6.0, 9.5, 15.31], [6.0, 3.5, 15.31], [4.5, 7.74, 16.74], [4.5, 1.74, 16.74], [4.5, 12.0, 17.27], [6.0, 3.0, 17.27], [4.5, 6.0, 17.27], [6.0, 9.0, 17.27], [4.5, 10.25, 17.8], [4.5, 4.25, 17.8], [6.0, 8.49, 19.23], [6.0, 2.49, 19.23], [6.0, 0.75, 19.76], [4.5, 3.75, 19.76], [6.0, 6.75, 19.76], [4.5, 9.75, 19.76], [6.0, 11.0, 20.28], [6.0, 5.0, 20.28], [4.5, 9.24, 21.72], [4.5, 3.24, 21.72], [4.5, 1.5, 22.25], [6.0, 4.5, 22.25], [4.5, 7.5, 22.25], [6.0, 10.5, 22.25], [4.5, 11.75, 22.76], [4.5, 5.75, 22.76], [0.0, 9.99, 24.21], [0.0, 3.99, 24.21], [-0.0, 2.24, 24.68], [4.51, 5.21, 24.74], [-0.0, 8.24, 24.68], [4.51, 11.21, 24.74], [0.0, 0.5, 25.18], [0.0, 6.5, 25.18], [4.49, 10.83, 26.73], [4.49, 4.83, 26.73], [4.49, 3.04, 27.05], [2.99, 6.24, 27.06], [4.49, 9.04, 27.05], [2.99, 0.24, 27.06], [4.49, 1.3, 27.58], [4.49, 7.3, 27.58], [3.32, 11.85, 46.81], [0.84, 2.85, 46.81], [2.08, 4.35, 45.6], [2.08, 1.35, 45.6], [0.82, 11.85, 44.41], [3.34, 2.85, 44.41], [0.34, 2.88, 41.95], [3.82, 11.85, 41.95], [5.08, 1.36, 40.76], [5.08, 4.36, 40.74], [3.82, 2.85, 39.57], [0.34, 11.88, 39.56], [3.34, 11.88, 37.13], [0.82, 2.85, 37.13], [2.08, 4.36, 35.95], [2.08, 1.36, 35.93], [0.82, 11.85, 34.75], [3.34, 2.88, 34.75], [0.37, 2.82, 32.33], [3.81, 11.87, 32.39], [5.06, 1.35, 31.16], [5.04, 4.32, 31.23], [3.73, 2.87, 30.07], [0.31, 11.79, 30.01], [3.32, 5.85, 46.81], [0.84, 8.85, 46.81], [2.08, 10.35, 45.6], [2.08, 7.35, 45.6], [0.82, 5.85, 44.41], [3.34, 8.85, 44.41], [0.34, 8.88, 41.95], [3.82, 5.85, 41.95], [5.08, 7.36, 40.76], [5.08, 10.36, 40.74], [3.82, 8.85, 39.57], [0.34, 5.88, 39.56], [3.34, 5.88, 37.13], [0.82, 8.85, 37.13], [2.08, 10.36, 35.95], [2.08, 7.36, 35.93], [0.82, 5.85, 34.75], [3.34, 8.88, 34.75], [0.37, 8.82, 32.33], [3.81, 5.87, 32.39], [5.06, 7.35, 31.16], [5.04, 10.32, 31.23], [3.73, 8.87, 30.07], [0.31, 5.79, 30.01]], "largest_force_eV_per_A": 0.046}, "run_times": ["structure search with the learned potential PET-MAD and D3 (192 atoms): 342 s on 16 vCPUs (AMD EPYC).", "r²SCAN+rVV10 potentials and edges of a bulk crystal in our DFT code, 2 runs (6 to 8 atoms): 6 to 10 s each on 16 vCPUs (AMD EPYC, Intel Xeon).", "HSE06 band edges of a bulk crystal in our DFT code, 2 runs (6 to 8 atoms): 11 to 15 s each on 16 vCPUs (AMD EPYC).", "r²SCAN+rVV10 relaxation of a slab in our DFT code (192 atoms): 1,477 s on 60 vCPUs (AMD EPYC).", "r²SCAN+rVV10 single point of a slab in our DFT code (192 atoms): 368 s on 60 vCPUs (AMD EPYC).", "r²SCAN+rVV10 relaxation of a slab in our DFT code, 2 runs (48 to 144 atoms): 35 to 731 s each on 16 vCPUs (AMD EPYC).", "r²SCAN+rVV10 single point of a slab in our DFT code, 2 runs (48 to 144 atoms): 76 to 206 s each on 16 vCPUs (AMD EPYC, Intel Xeon)."]}